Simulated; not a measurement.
{"formula": "Ca6InN5", "space_group": "P6_3/mcm", "property": "Bader charges", "method": {"name": "r²SCAN, with Bader's analysis of the density", "program": "our DFT code", "known_error": "In our tests on over 100 crystals, our DFT code's and VASP's mean charges of an element differed by 0.01 e in the median, and by about 0.3 e at most, in perchlorates, where our DFT code's match a calculation with all the electrons."}, "notes": ["Sites are numbered by element in the order of the structure's list, and are given only where an element's atoms differ by 0.05 e or more.", "A Bader charge is not an oxidation state: in a salt it's usually smaller, and in an alloy it also counts how the atoms share the space.", "Our own script averages the atoms' charges, and gives any maximum of the density on a bond between two like atoms of a non-metal or metalloid to those atoms."], "values": {"mean_charges_e": {"Ca": 1.42, "In": 1.0, "N": -1.91}, "charges_of_unlike_sites_e": {"N1": -2.07, "N2": -1.8}, "mean_basin_volumes_Å3": {"Ca": 14.2, "In": 23.4, "N": 22.8}}, "structure": {"cell": {"a": 6.464, "c": 12.29}, "sites": [["Ca", "12k", 0.4187, 0, 0.121], ["In", "2a", 0, 0, 0.25], ["N", "4d", "1/3", "2/3", 0], ["N", "6g", 0.6831, 0, 0.25]], "relaxed_in": "r²SCAN", "starting_structure": "a guess, made by putting other elements into another crystal's structure, and relaxing or resizing it with learned potentials"}, "ground_state": {"method": "r²SCAN", "program": "our DFT code", "energy_above_hull_meV_per_atom": 70, "magnetic_order": "none"}, "notes_on_the_results": {"notes": ["The remaining notes are on the crystal's structure and ground state.", "At its size, the gap in r²SCAN is typically 20 to 40% too narrow, by our tests, and can be under half the real one."]}, "run_times": {"this_property": ["Our DFT code, r²SCAN single point with Bader charges (24 atoms, 108 k-points): 21 s on 4 vCPUs (AMD EPYC)."]}}